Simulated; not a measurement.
{"formula": "CuOs2F12", "space_group": "P-1", "property": "band gap", "method": {"name": "HSE06, without phonons or spin–orbit coupling", "program": "dft", "known_error": "In our tests on 44 magnetic insulators of 3d metals, HSE06 missed the measured gap, mostly an edge of absorption, by 0.7 eV on average, and was usually too wide."}, "notes": ["Whether the gap is direct is judged in the zone of the magnetic cell, which is twice as large as the crystal's primitive cell and folds its bands.", "Excitations within a partly filled d shell can absorb light far below this gap.", "Spin–orbit coupling, which is left out, may change this gap.", "The remaining notes are on the crystal's structure and ground state.", "The magnetic orders were compared without spin–orbit coupling, which is strong on Os, and can change which is lowest.", "r²SCAN+rVV10 can choose the wrong magnetic order, or give one to a crystal that really has none."], "structure": {"cell": {"a": 4.946, "b": 5.478, "c": 8.35, "alpha": 104.1, "beta": 90.85, "gamma": 119.43}, "sites": [["Cu", "1a", 0, 0, 0], ["Os", "2i", 0.2407, 0.4915, 0.7444], ["F", "2i", 0.1898, 0.7462, 0.2938], ["F", "2i", 0.2185, 0.7322, 0.9472], ["F", "2i", 0.2286, 0.7369, 0.6322], ["F", "2i", 0.2724, 0.2497, 0.8736], ["F", "2i", 0.2846, 0.2632, 0.5561], ["F", "2i", 0.3009, 0.2604, 0.2025]], "relaxed_in": "r²SCAN+rVV10", "starting_structure": "a guess, made by putting other elements into another crystal's structure, and relaxing or resizing it with learned potentials"}, "values": {"band_gap_eV": 3.41, "gap_type": "direct", "least_direct_gap_eV": 3.41, "band_gap_with_spin_orbit_eV": null}, "ground_state": {"method": "r²SCAN+rVV10", "program": "dft", "energy_above_hull_meV_per_atom": 0, "band_gap_eV": 0.96, "band_gap_with_spin_orbit_eV": 0.89, "magnetic_order": "antiferromagnetic"}, "notes_on_the_results": {"notes": ["HSE06 with spin–orbit coupling isn't set up here for magnets. The change that the coupling makes in r²SCAN+rVV10 would leave a gap of 3.34 eV, but what it does to this partly filled shell there needn't hold in HSE06."]}, "run_times": {"this_property": ["HSE06 single point with band energies (30 atoms, 24 k-points, bands at 7 k-points, spin-polarised): 82 s on 16 vCPUs (AMD EPYC)."]}}